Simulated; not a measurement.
{"formula": "ScPt3Ge2", "space_group": "C2/m", "property": "orbital make-up of the electronic states", "method": {"name": "r²SCAN, with Löwdin's projections of the states", "program": "our DFT code", "known_error": "In our tests on 61 crystals, our DFT code and VASP agreed within 0.05 eV on a centre and 1 point on a share nine times in ten, but another choice of orbitals often changes a share by 10 to 60% of itself, and typically moves a centre by 0.1 eV, or by 0.3 for an early metal's d and 0.7 for a metal's p."}, "notes": ["Our DFT code projects the states on free atoms' orbitals, made orthogonal by Löwdin's method, and our own script averages over energy, so counts and shares are approximate.", "A shell's centre is the mean energy of the middle 80% of its filled states, over all its element's atoms, and its marks are the means around their 10% and 90% points. Its count includes its share of the bonds, so a formally empty shell has one too.", "Energies are from the Fermi level, and states are counted down to −12 eV, or −17 for Sc 3d, Ge 4s and Ge 4p. A shell may have gaps between its marks, so its centre is a mean and needn't be a level. Weight in a distant band can pull a mark far out, and the centre too.", "Densities of states are of both spins, and are converged to about 5%, except beside narrow peaks and in dips. Those at the Fermi level are averaged over about 0.1 eV, so beside a steep edge they take in its tail.", "The rest of the states lies in shells that aren't named, such as most elements' outer s, or in no orbital, as between the atoms. Most metals' empty p shells aren't projected on, so their neighbours' counts and shares take in part of that weight.", "The d shell of Sc is wide enough to take in part of the neighbours' states, so its weight in the filled states and at the Fermi level can be too high.", "These states are calculated without spin–orbit coupling, which would split Pt 5d."], "structure": {"cell": {"a": 16.5, "b": 3.879, "c": 9.96, "beta": 106.24}, "sites": [["Sc", "2a", 0, 0, 0], ["Sc", "4i", 0.1486, 0, 0.6822], ["Pt", "2d", 0, 0.5, 0.5], ["Pt", "4i", 0.0377, 0, 0.3257], ["Pt", "4i", 0.2261, 0, 0.3808], ["Pt", "4i", 0.3223, 0, 0.0477], ["Pt", "4i", 0.3964, 0, 0.8248], ["Ge", "4i", 0.1956, 0, 0.1288], ["Ge", "4i", 0.361, 0, 0.5517], ["Ge", "4i", 0.4543, 0, 0.2197]], "relaxed_in": "r²SCAN", "starting_structure": "a guess, made by putting other elements into a known structure and scaling its cell"}, "values": {"filled_shells": {"Sc 3d": {"electrons_per_atom": 1.8, "centre_eV": -2.46, "lower_mark_eV": -6.6, "upper_mark_eV": -0.3}, "Pt 5d": {"electrons_per_atom": 9.0, "centre_eV": -3.97, "lower_mark_eV": -6.2, "upper_mark_eV": -1.9}, "Ge 4s": {"electrons_per_atom": 1.4, "centre_eV": -9.77, "lower_mark_eV": -11.7, "upper_mark_eV": -3.1}, "Ge 4p": {"electrons_per_atom": 3.0, "centre_eV": -4.48, "lower_mark_eV": -7.2, "upper_mark_eV": -0.9}}, "states_at_the_fermi_level_per_eV_per_atom": 0.37, "mean_states_per_eV_per_atom_in_ranges_from_the_fermi_level": {"−1.5 to 0 eV": 0.42, "−0.3 to 0 eV": 0.41, "0 to 0.3 eV": 0.33, "0 to 1.5 eV": 0.44}, "shares_at_the_fermi_level_percent": {"Pt 5d": 35, "Ge 4p": 28, "Sc 3d": 26, "Ge 4s": 3, "the rest": 9}, "states_at_the_fermi_level_per_eV_per_atom_of_its_element": {"Sc 3d": 0.56, "Pt 5d": 0.25, "Ge 4s": 0.038, "Ge 4p": 0.31}}, "ground_state": {"method": "r²SCAN", "program": "our DFT code", "energy_above_hull_meV_per_atom": 84, "magnetic_order": "none"}, "notes_on_the_results": {"notes": ["Within 1.5 eV of the Fermi level the density of states, per eV and atom and averaged over about 0.1 eV, is highest (0.66) at the upper end of that range. Within 1.5 eV of the Fermi level it is lowest (0.23) at +0.55 eV."]}, "run_times": {"this_property": ["Our DFT code, r²SCAN single point with density of states (18 atoms, 400 k-points, 2,023-point k-mesh for the density of states): 3.7 min on 16 vCPUs (Intel Xeon)."]}}